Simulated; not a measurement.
{"formula": "Zr2AlSn", "space_group": "P2_1/m", "property": "Bader charges", "method": {"name": "r²SCAN, with Bader's analysis of the density", "program": "our DFT code", "known_error": "In our tests on over 100 crystals, our DFT code's and VASP's mean charges of an element differed by 0.01 e in the median, and by about 0.3 e at most, in perchlorates, where our DFT code's match a calculation with all the electrons."}, "notes": ["A Bader charge is not an oxidation state: in a salt it's usually smaller, and in an alloy it also counts how the atoms share the space.", "Our own script averages the atoms' charges, and gives any maximum of the density on a bond between two like atoms of a non-metal or metalloid to those atoms.", "Electrons between the atoms, as in an electride, count as an atom's unless the density has a maximum there.", "The values leave out spin–orbit coupling."], "structure": {"cell": {"a": 5.676, "b": 4.045, "c": 7.973, "beta": 110.61}, "sites": [["Zr", "2e", 0.2304, 0.25, 0.4339], ["Zr", "2e", 0.6981, 0.25, 0.9226], ["Al", "2e", 0.6228, 0.25, 0.2936], ["Sn", "2e", 0.1177, 0.25, 0.7906]], "relaxed_in": "r²SCAN", "starting_structure": "a guess, made by putting other elements into a known structure and scaling its cell"}, "values": {"mean_charges_e": {"Zr": 1.19, "Al": -0.52, "Sn": -1.86}, "mean_basin_volumes_Å3": {"Zr": 17.6, "Al": 19.9, "Sn": 30.5}}, "ground_state": {"method": "r²SCAN", "program": "our DFT code", "energy_above_hull_meV_per_atom": 89, "magnetic_order": "none"}, "run_times": {"this_property": ["Our DFT code, r²SCAN single point with Bader charges (8 atoms, 560 k-points): 14 s on 16 vCPUs (AMD EPYC)."]}}